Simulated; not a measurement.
{"formula": "Ba3Rh7P2", "space_group": "R-3m", "property": "Bader charges", "method": {"name": "r²SCAN, with Bader's analysis of the density", "program": "our DFT code", "known_error": "In our tests on over 100 crystals, our DFT code's and VASP's mean charges of an element differed by 0.01 e in the median, and by about 0.3 e at most, in perchlorates, where our DFT code's match a calculation with all the electrons."}, "notes": ["Sites are numbered by element in the order of the structure's list, and are given only where an element's atoms differ by 0.05 e or more.", "A Bader charge is not an oxidation state: in a salt it's usually smaller, and in an alloy it also counts how the atoms share the space.", "Our own script averages the atoms' charges, and gives any maximum of the density on a bond between two like atoms of a non-metal or metalloid to those atoms.", "Electrons between the atoms, as in an electride, count as an atom's unless the density has a maximum there."], "values": {"mean_charges_e": {"Ba": 1.16, "Rh": -0.5, "P": 0.01}, "charges_of_unlike_sites_e": {"Ba1": 1.22, "Ba2": 1.14, "Rh1": -0.65, "Rh2": -0.48}, "mean_basin_volumes_Å3": {"Ba": 23.1, "Rh": 19.6, "P": 12.1}}, "structure": {"cell": {"a": 5.84, "c": 23.48}, "sites": [["Ba", "3a", 0, 0, 0], ["Ba", "6c", 0, 0, 0.1439], ["Rh", "3b", 0, 0, 0.5], ["Rh", "18h", 0.1575, 0.8425, 0.3993], ["P", "6c", 0, 0, 0.3278]], "relaxed_in": "r²SCAN", "starting_structure": "a guess, made by putting other elements into another crystal's structure, and relaxing or resizing it with learned potentials"}, "ground_state": {"method": "r²SCAN", "program": "our DFT code", "energy_above_hull_meV_per_atom": 0, "magnetic_order": "none"}, "run_times": {"this_property": ["Our DFT code, r²SCAN single point with Bader charges (12 atoms, 500 k-points): 48 s on 4 vCPUs (AMD EPYC)."]}}